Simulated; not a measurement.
{"material": "Cm B₄C(010) on F-43m ScPtSb(110)", "family": "junctions of semiconductors and insulators", "design": {"substrate": "ScPtSb", "film": "B4C", "fit": 1}, "method": "One abrupt interface between two stoichiometric slabs in vacuum, at 0 K, with the film strained to the substrate. Indices are on the axes of each space group's standard setting. Each crystal was relaxed beforehand in r²SCAN+rVV10 in VASP. The learned potential PET-MAD ranked its faces and endings, and with D3 chose the arrangement, and but for magnetic metals and some other magnets set the film's thinning and inner displacements and each slab's far face, which DFT holds as they are. r²SCAN+rVV10 in our DFT code (PAW, 480 eV, dipole correction) relaxed up to 6 Å on each side of the interface, and the same atoms of each slab alone, for up to three pairs of endings. The values are those of the pair with the highest work of separation less the cost of its two cuts, which is the potential's less what the bare slabs gain in DFT. Band edges are those of the unstrained bulk crystals in HSE06, plus any spin–orbit shift from r²SCAN in VASP, lined up by the atoms' potentials in each slab's middle, and followed to the interface along any field there.", "check_against_measurements": {"summary": "The valence offsets were compared with published measurements on 103 pairs, whatever face was measured, and the conduction offsets on 40, many of them derived from measured gaps. They were 0.91 and 0.93 eV off (root mean square). Half of the valence offsets were within 0.38 eV, but 19 missed by over 1 eV, and the worst by 3.9 eV. Sorted afterwards, those with a face that is said to be made neutral by a partly filled plane, or with a warning of a field, did no better than predicting no change, and those with a gap of over 6 eV were about 1.2 eV off. The work and the dipole are unchecked. About a fifth of the library was added after this comparison: most of its magnets, ordered alloys and semimetals, every crystal of over 24 atoms, and those with Pr, Nd or a noble gas.", "properties": {"valence offset": {"bar": "missed, with a mean error in a change of 0.92 eV, against a bar of 0.35 and 1.76 for predicting no change", "least_change_taken_as_resolved": "0.95 eV"}, "conduction offset": {"bar": "missed, with a mean error in a change of 0.70 eV, against a bar of 0.35 and 1.42 for predicting no change", "least_change_taken_as_resolved": "0.95 eV"}}}, "known_limit": "Our DFT code often warns that a k-mesh, which is shifted off Γ, lacks the crystal's symmetry. For 107 bulk crystals with that warning, the HSE06 gaps were within 0.1 eV of VASP's. Its effect on the slabs is untested.", "warnings": ["B₄C is a small ordered cell, which stands for a crystal whose mixed atoms are usually disordered. Its gap and band edges may differ from a random one's by a few tenths of an eV.", "Real boron carbide's gap is much narrower than any ordered cell's.", "Nothing tests how far the two crystals would react in time, or whether this interface could be grown. Other faces, endings or oxygen contents can give very different values."], "caution": "Some of these results are doubtful; see the notes after them.", "substrate": {"formula": "ScPtSb", "space_group": "F-43m", "lattice_lengths_A": [6.338, 6.338, 6.338], "face": "(110)", "cells_in_the_ending": 1, "outer_planes_before_relaxing": "ScPtSb, ScPtSb at 2.2 Å", "on_the_relaxed_bare_face": "each element's outermost atom lies at a depth of 0.0 Å for Sb, 0.3 Å for Sc and 0.4 Å for Pt", "hse06_gap_eV": 0.78, "r2scan_rvv10_gap_without_spin_orbit_coupling_eV": 0.75, "spin_orbit_coupling_included": true, "bare_ionisation_energy_eV": 4.01, "bare_electron_affinity_eV": 3.23}, "film": {"formula": "B4C", "space_group": "Cm", "lattice_lengths_A": [8.747, 5.592, 5.041], "face": "(010)", "cells_in_the_ending": 1, "outer_planes_before_relaxing": "B₂, B₂ at 0.5 Å, B₄C₃ at 1.4 Å, B₂ at 2.3 Å", "on_the_relaxed_bare_face": "each element's outermost atom lies at a depth of 0.0 Å for B and 1.3 Å for C", "note": "The lattice lengths are the unstrained crystal's, and the bare levels the strained film's.", "hse06_gap_eV": 3.78, "r2scan_rvv10_gap_without_spin_orbit_coupling_eV": 3.19, "spin_orbit_coupling_included": false, "bare_ionisation_energy_eV": 5.98, "bare_electron_affinity_eV": 2.2}, "fit": "3 cells of B₄C(010) on 4 of ScPtSb(110), with [101] along [1-1-2], in 113.6 Å² and 390 atoms; the film is strained by +2.6% and −4.5% in the plane and +0.1% along its normal", "values": {"valence_offset_eV": -1.65, "conduction_offset_eV": 1.35, "work_of_separation_J_per_m2": 2.65, "shortest_distance_across_A": 2.12, "interface_dipole_eV": 0.32, "alignment": "straddling (type I), with the lower conduction edge in ScPtSb and the higher valence edge in ScPtSb"}, "standard_errors": {}, "definitions": {"valence_offset_eV": "The film's valence edge less the substrate's.", "conduction_offset_eV": "The film's conduction edge less the substrate's.", "work_of_separation_J_per_m2": "The energy to part the interface into two relaxed slabs, with the film still strained.", "shortest_distance_across_A": "The shortest distance between an atom of the substrate and one of the film.", "interface_dipole_eV": "How far joining raises the film's levels against the substrate's, from where a common vacuum level puts them."}, "search": ["the learned potential PET-MAD, with D3's dispersion, relaxed 32 placings of 2 pairs of endings, and has a work of separation of 2.81 J/m² for this one", "ScPtSb ends, before relaxing and in one cell of its face, in ScPtSb, ScPtSb at 2.2 Å", "B₄C ends, before relaxing and in one cell of its face, in B₂, B₂ at 0.5 Å, B₄C₃ at 1.4 Å, B₂ at 2.3 Å"], "other_endings": ["in the same DFT with B₄C ending in B, B₂ at 0.5 Å, B at 1.0 Å, B₄C₃ at 1.9 Å (the cut goes through a plane of B₂, and leaves it partly filled, with B), which ranks 0.74 J/m² behind: valence offset −1.55 eV, conduction offset +1.46 eV, dipole +0.50 eV and work of separation 1.60 J/m², with a bare ionisation energy of 6.05 eV for B₄C and B–Pt nearest across (its joined cell's furthest atom, of B, moved 1.27 Å; less sure, for next to no gap in the joined cell, states deep in a bare slab's gap and a rearranged joined cell)"], "bonding": "shortest distance across 2.12 Å (B–Pt, the film's atom first); contacts within 1.17 times their covalent radii and 0.7 Å of both atoms' shortest: B–Pt 7.9 per nm² at 2.12–2.39 Å, C–Sc 2.6 per nm² at 2.19–2.73 Å, B–Sb 4.4 per nm² at 2.28–2.42 Å, B–Sc 10.6 per nm² at 2.35–2.82 Å", "structure": {"cell_A": [[4.482, 6.338, 0.0], [-13.446, 6.338, 0.0], [0.0, 0.0, 51.84]], "symbols": "Sc Pt Sb Sc Pt Sb Sc Pt Sb Sc Pt Sb Sc Pt Sb Sc Pt Sb Sc Pt Sb Sc Pt Sb Sc Pt Sb Sc Pt Sb Sc Pt Sb Sc Pt Sb Sc Pt Sb Sc Pt Sb Sc Pt Sb Sc Pt Sb Sc Pt Sb Sc Pt Sb Sc Pt Sb Sc Pt Sb Sc Pt Sb Sc Pt Sb Sc Pt Sb Sc Pt Sb Sc Pt Sb Sc Pt Sb Sc Pt Sb Sc Pt Sb Sc Pt Sb Sc Pt Sb Sc Pt Sb Sc Pt Sb Sc Pt Sb Sc Pt Sb Sc Pt Sb Sc Pt Sb Sc Pt Sb Sc Pt Sb Sc Pt Sb Sc Pt Sb B B B B B B B B C C C B B B B B B B B B B B B C C C B B B B B B B B B B B B C C C B B B B B B B B B B B B C C C B B B B B B B B B B B B C C C B B B B B B B B B B B B C C C B B B B B B B B B B B B C C C B B B B B B B B B B B B C C C B B B B B B B B B B B B C C C B B B B B B B B B B B B C C C B B B B B B B B B B B B C C C B B B B B B B B B B B B C C C B B B B B B B B B B B B C C C B B B B B B B B B B B B C C C B B B B B B B B B B B B C C C B B B B B B B B B B B B C C C B B B B B B B B B B B B C C C B B B B B B B B B B B B C C C B B B B", "substrate_atoms": 120, "positions_from_the_learned_potential_A": [[-6.72, 9.42, 6.96], [-8.96, 7.84, 7.04], [-6.72, 6.24, 6.68], [-8.96, 6.32, 9.09], [-6.73, 11.08, 9.11], [-8.96, 9.52, 9.11], [-6.72, 9.51, 11.34], [-8.96, 7.92, 11.34], [-6.72, 6.34, 11.34], [-8.96, 6.34, 13.59], [-6.72, 11.09, 13.59], [-8.96, 9.51, 13.59], [-6.72, 9.51, 15.83], [-8.96, 7.92, 15.83], [-6.72, 6.34, 15.83], [-8.96, 6.34, 18.07], [-6.72, 11.09, 18.07], [-8.96, 9.51, 18.07], [-6.72, 9.51, 20.31], [-8.96, 7.92, 20.31], [-6.72, 6.34, 20.31], [-8.96, 6.32, 22.53], [-6.72, 11.09, 22.55], [-8.96, 9.51, 22.52], [-6.73, 9.57, 24.82], [-8.94, 7.91, 24.69], [-6.67, 6.36, 24.8], [-9.15, 6.41, 26.94], [-7.06, 11.36, 27.64], [-8.96, 9.5, 26.87], [-2.24, 9.42, 6.96], [-4.48, 7.84, 7.04], [-2.24, 6.24, 6.68], [-4.48, 6.32, 9.09], [-6.73, 4.74, 9.11], [-4.48, 9.52, 9.11], [-2.24, 9.51, 11.34], [-4.48, 7.92, 11.34], [-2.24, 6.34, 11.34], [-4.48, 6.34, 13.59], [-6.72, 4.75, 13.59], [-4.48, 9.51, 13.59], [-6.72, 3.17, 15.83], [-4.48, 7.92, 15.83], [-2.24, 6.34, 15.83], [-4.48, 6.34, 18.07], [-6.72, 4.75, 18.07], [-4.48, 9.51, 18.07], [-6.72, 3.17, 20.31], [-4.48, 7.92, 20.31], [-2.24, 6.34, 20.31], [-4.49, 6.37, 22.57], [-6.71, 4.77, 22.53], [-4.48, 9.52, 22.55], [-6.7, 3.18, 24.73], [-4.47, 8.01, 24.86], [-2.25, 6.41, 24.72], [-3.69, 7.14, 27.73], [-6.6, 4.73, 26.98], [-4.57, 9.78, 26.94], [-11.2, 9.42, 6.96], [0.0, 1.5, 7.04], [-11.2, 6.24, 6.68], [-8.96, 12.66, 9.09], [2.24, 4.74, 9.11], [0.0, 3.18, 9.11], [2.24, 3.17, 11.34], [0.0, 1.58, 11.34], [-11.2, 6.34, 11.34], [0.0, 0.0, 13.59], [2.24, 4.75, 13.59], [0.0, 3.17, 13.59], [2.24, 3.17, 15.83], [0.0, 1.58, 15.83], [-11.2, 6.34, 15.83], [0.0, 0.0, 18.07], [2.24, 4.75, 18.07], [0.0, 3.17, 18.07], [2.24, 3.17, 20.31], [0.0, 1.58, 20.31], [-11.2, 6.34, 20.31], [-8.97, 12.66, 22.55], [2.23, 4.76, 22.56], [-0.01, 3.16, 22.54], [-11.17, 9.5, 24.73], [-0.07, 1.53, 24.73], [-11.27, 6.32, 24.85], [-0.64, 0.35, 27.84], [2.27, 4.65, 27.2], [0.26, 2.99, 26.88], [-2.24, 3.08, 6.96], [0.0, 7.84, 7.04], [2.24, 6.24, 6.68], [0.0, 6.32, 9.09], [-2.24, 4.74, 9.11], [-4.48, 3.18, 9.11], [-2.24, 3.17, 11.34], [-0.0, 7.92, 11.34], [2.24, 6.34, 11.34], [0.0, 6.34, 13.59], [-2.24, 4.75, 13.59], [-4.48, 3.17, 13.59], [-2.24, 3.17, 15.83], [-0.0, 7.92, 15.83], [2.24, 6.34, 15.83], [0.0, 6.34, 18.07], [-2.24, 4.75, 18.07], [-4.48, 3.17, 18.07], [-2.24, 3.17, 20.31], [-0.0, 7.92, 20.31], [2.24, 6.34, 20.31], [0.01, 6.33, 22.55], [-2.25, 4.76, 22.52], [-4.48, 3.16, 22.54], [-2.25, 3.17, 24.72], [0.04, 7.85, 24.79], [2.23, 6.27, 24.92], [-0.02, 6.2, 27.42], [-2.38, 4.92, 26.8], [-4.54, 3.07, 26.95], [-5.7, 10.3, 45.16], [-7.32, 10.19, 45.16], [-6.63, 11.56, 44.63], [-6.38, 8.92, 44.62], [-9.56, 4.9, 43.86], [-8.09, 11.03, 43.84], [-7.97, 9.25, 43.87], [-8.77, 7.06, 44.13], [-5.06, 9.52, 43.82], [-9.21, 8.35, 43.76], [-8.31, 5.78, 43.76], [-6.46, 8.79, 42.91], [-11.07, 5.36, 42.91], [-10.12, 8.21, 42.51], [-7.41, 5.95, 42.5], [-7.42, 10.16, 42.41], [-5.63, 10.32, 42.4], [-6.58, 7.44, 41.93], [-10.93, 6.71, 41.93], [-9.61, 9.06, 41.05], [-8.05, 6.82, 41.05], [-7.92, 5.08, 41.06], [-4.26, 9.16, 41.0], [-9.56, 7.38, 41.04], [-4.77, 10.49, 41.05], [-8.26, 9.94, 41.05], [-10.93, 6.69, 40.16], [-6.58, 7.45, 40.15], [-5.64, 10.31, 39.69], [-7.41, 10.17, 39.68], [-7.41, 5.94, 39.62], [-10.12, 8.19, 39.61], [-11.06, 5.34, 39.15], [-6.45, 8.8, 39.15], [-9.61, 4.84, 38.25], [-8.04, 11.04, 38.25], [-7.92, 9.3, 38.25], [-8.71, 7.05, 38.25], [-5.08, 9.49, 38.25], [-9.24, 8.36, 38.25], [-8.26, 5.71, 38.25], [-6.45, 8.8, 37.36], [-11.06, 5.34, 37.35], [-10.12, 8.2, 36.9], [-7.41, 5.94, 36.89], [-7.41, 10.17, 36.83], [-5.64, 10.31, 36.81], [-6.58, 7.46, 36.36], [-10.93, 6.69, 36.35], [-9.61, 9.07, 35.46], [-8.04, 6.82, 35.46], [-7.92, 5.07, 35.46], [-4.23, 9.16, 35.45], [-9.56, 7.38, 35.46], [-4.76, 10.48, 35.46], [-8.26, 9.94, 35.46], [-10.93, 6.69, 34.56], [-6.58, 7.45, 34.56], [-5.64, 10.31, 34.1], [-7.41, 10.17, 34.09], [-7.41, 5.94, 34.03], [-10.12, 8.19, 34.02], [-11.06, 5.34, 33.56], [-6.45, 8.8, 33.55], [-9.61, 4.84, 32.66], [-8.04, 11.05, 32.65], [-7.92, 9.3, 32.67], [-8.74, 7.05, 32.72], [-5.08, 9.5, 32.67], [-9.25, 8.36, 32.66], [-8.26, 5.72, 32.68], [-6.45, 8.82, 31.78], [-11.04, 5.34, 31.73], [-10.13, 8.22, 31.32], [-7.41, 5.95, 31.33], [-7.41, 10.16, 31.24], [-5.62, 10.3, 31.22], [-6.59, 7.47, 30.79], [-10.91, 6.7, 30.72], [-9.62, 9.15, 29.92], [-8.09, 6.82, 29.9], [-7.93, 5.04, 29.93], [-4.37, 9.16, 29.23], [-9.57, 7.43, 29.88], [-4.63, 10.37, 30.03], [-8.37, 10.04, 30.03], [-10.97, 6.72, 28.87], [-6.63, 7.39, 29.08], [-7.37, 5.99, 28.55], [-10.13, 8.25, 28.48], [3.27, 6.07, 45.16], [1.65, 5.96, 45.16], [2.33, 7.34, 44.63], [2.58, 4.69, 44.62], [-0.59, 0.68, 43.86], [0.88, 6.8, 43.84], [0.99, 5.03, 43.87], [0.2, 2.84, 44.13], [-9.54, 11.63, 43.82], [-0.24, 4.12, 43.76], [0.65, 1.56, 43.76], [2.51, 4.57, 42.91], [-2.1, 1.13, 42.91], [-1.16, 3.98, 42.51], [-11.89, 8.06, 42.5], [1.55, 5.94, 42.41], [3.34, 6.09, 42.4], [-11.06, 9.55, 41.93], [-1.97, 2.49, 41.93], [-0.64, 4.83, 41.05], [0.91, 2.59, 41.05], [-12.4, 7.19, 41.06], [-8.74, 11.28, 41.0], [-0.6, 3.16, 41.04], [4.2, 6.26, 41.05], [0.7, 5.72, 41.05], [-1.97, 2.46, 40.16], [-11.06, 9.57, 40.15], [3.32, 6.08, 39.69], [1.55, 5.94, 39.68], [-11.89, 8.06, 39.62], [-1.16, 3.97, 39.61], [-2.1, 1.12, 39.15], [2.51, 4.58, 39.15], [-0.64, 0.62, 38.25], [0.92, 6.82, 38.25], [1.05, 5.07, 38.25], [0.26, 2.83, 38.25], [-9.56, 11.6, 38.25], [-0.28, 4.14, 38.25], [0.71, 1.49, 38.25], [2.51, 4.58, 37.36], [-2.1, 1.12, 37.35], [-1.16, 3.97, 36.9], [-11.89, 8.05, 36.89], [1.55, 5.94, 36.83], [3.33, 6.08, 36.81], [-11.06, 9.57, 36.36], [-1.97, 2.47, 36.35], [-0.64, 4.84, 35.46], [0.92, 2.59, 35.46], [-12.4, 7.19, 35.46], [-8.71, 11.28, 35.45], [-0.6, 3.15, 35.46], [4.2, 6.25, 35.46], [0.71, 5.71, 35.46], [-1.97, 2.46, 34.56], [-11.06, 9.57, 34.56], [3.32, 6.08, 34.1], [1.55, 5.94, 34.09], [-11.89, 8.06, 34.03], [-1.16, 3.97, 34.02], [-2.1, 1.12, 33.56], [2.51, 4.58, 33.55], [-0.63, 0.6, 32.65], [0.92, 6.81, 32.64], [1.05, 5.08, 32.65], [0.24, 2.82, 32.71], [-9.55, 11.61, 32.66], [-0.27, 4.14, 32.67], [0.71, 1.49, 32.66], [2.53, 4.6, 31.79], [-2.07, 1.08, 31.77], [-1.15, 3.99, 31.34], [-11.88, 8.06, 31.32], [1.57, 5.93, 31.18], [3.37, 6.06, 31.18], [-11.06, 9.61, 30.81], [-1.94, 2.45, 30.83], [-0.64, 4.84, 29.84], [0.93, 2.63, 29.96], [-12.41, 7.21, 29.87], [-8.37, 11.32, 29.28], [-0.59, 3.14, 29.99], [4.34, 6.15, 29.92], [0.65, 5.72, 29.87], [-1.9, 2.33, 29.1], [2.32, 3.31, 29.0], [-11.93, 8.19, 28.49], [-1.16, 3.76, 28.51], [-1.21, 8.18, 45.16], [-2.83, 8.08, 45.16], [-2.15, 9.45, 44.63], [-1.9, 6.81, 44.62], [-5.07, 2.79, 43.86], [-3.6, 8.92, 43.84], [-3.49, 7.14, 43.87], [-4.29, 4.95, 44.13], [-0.58, 7.41, 43.82], [-4.73, 6.23, 43.76], [-3.83, 3.67, 43.76], [-1.97, 6.68, 42.91], [-6.58, 3.24, 42.91], [-5.64, 6.09, 42.51], [-2.92, 3.84, 42.5], [-2.93, 8.05, 42.41], [-1.15, 8.2, 42.4], [-2.1, 5.33, 41.93], [-6.45, 4.6, 41.93], [-5.12, 6.94, 41.05], [-3.57, 4.7, 41.05], [-3.43, 2.97, 41.06], [0.22, 7.05, 41.0], [-5.08, 5.27, 41.04], [-0.28, 8.37, 41.05], [-3.78, 7.83, 41.05], [-6.45, 4.58, 40.16], [-2.1, 5.34, 40.15], [-1.16, 8.2, 39.69], [-2.93, 8.05, 39.68], [-2.93, 3.83, 39.62], [-5.64, 6.08, 39.61], [-6.58, 3.23, 39.15], [-1.97, 6.69, 39.15], [-5.13, 2.73, 38.25], [-3.56, 8.93, 38.25], [-3.43, 7.19, 38.25], [-4.23, 4.94, 38.25], [-0.6, 7.38, 38.25], [-4.76, 6.25, 38.25], [-3.78, 3.6, 38.25], [-1.97, 6.69, 37.36], [-6.58, 3.23, 37.35], [-5.64, 6.08, 36.9], [-2.93, 3.83, 36.89], [-2.93, 8.06, 36.83], [-1.16, 8.19, 36.81], [-2.1, 5.34, 36.36], [-6.45, 4.58, 36.35], [-5.13, 6.96, 35.46], [-3.56, 4.7, 35.46], [-3.43, 2.96, 35.46], [0.26, 7.05, 35.45], [-5.08, 5.26, 35.46], [-0.28, 8.36, 35.46], [-3.78, 7.82, 35.46], [-6.45, 4.58, 34.56], [-2.1, 5.34, 34.56], [-1.16, 8.2, 34.1], [-2.93, 8.05, 34.09], [-2.93, 3.83, 34.03], [-5.64, 6.08, 34.02], [-6.58, 3.23, 33.56], [-1.97, 6.69, 33.55], [-5.13, 2.72, 32.67], [-3.57, 8.93, 32.65], [-3.44, 7.2, 32.64], [-4.24, 4.94, 32.71], [-0.6, 7.38, 32.66], [-4.76, 6.25, 32.67], [-3.78, 3.6, 32.67], [-1.99, 6.72, 31.75], [-6.6, 3.22, 31.79], [-5.63, 6.08, 31.32], [-2.92, 3.83, 31.33], [-2.95, 8.08, 31.18], [-1.18, 8.21, 31.22], [-2.1, 5.36, 30.76], [-6.46, 4.56, 30.82], [-5.1, 7.02, 29.89], [-3.56, 4.66, 29.9], [-3.43, 2.9, 29.95], [0.23, 7.06, 29.75], [-5.07, 5.25, 29.92], [-0.2, 8.35, 30.03], [-3.81, 7.91, 29.85], [-6.41, 4.65, 29.1], [-2.14, 5.25, 28.97], [-2.91, 3.69, 28.53], [-5.68, 6.09, 28.52]], "relaxed_positions_A": [[-6.72, 9.42, 6.96], [-8.96, 7.84, 7.04], [-6.72, 6.24, 6.68], [-8.96, 6.32, 9.09], [-6.73, 11.08, 9.11], [-8.96, 9.52, 9.11], [-6.72, 9.51, 11.34], [-8.96, 7.92, 11.34], [-6.72, 6.34, 11.34], [-8.96, 6.34, 13.59], [-6.72, 11.09, 13.59], [-8.96, 9.51, 13.59], [-6.72, 9.51, 15.83], [-8.96, 7.92, 15.83], [-6.72, 6.34, 15.83], [-8.96, 6.34, 18.07], [-6.72, 11.09, 18.07], [-8.96, 9.51, 18.07], [-6.72, 9.51, 20.31], [-8.96, 7.92, 20.31], [-6.72, 6.34, 20.31], [-8.97, 6.34, 22.56], [-6.72, 11.09, 22.57], [-8.96, 9.5, 22.54], [-6.73, 9.56, 24.85], [-8.96, 7.93, 24.76], [-6.66, 6.36, 24.81], [-9.12, 6.42, 26.96], [-7.05, 11.35, 27.51], [-9.05, 9.58, 26.9], [-2.24, 9.42, 6.96], [-4.48, 7.84, 7.04], [-2.24, 6.24, 6.68], [-4.48, 6.32, 9.09], [-6.73, 4.74, 9.11], [-4.48, 9.52, 9.11], [-2.24, 9.51, 11.34], [-4.48, 7.92, 11.34], [-2.24, 6.34, 11.34], [-4.48, 6.34, 13.59], [-6.72, 4.75, 13.59], [-4.48, 9.51, 13.59], [-6.72, 3.17, 15.83], [-4.48, 7.92, 15.83], [-2.24, 6.34, 15.83], [-4.48, 6.34, 18.07], [-6.72, 4.75, 18.07], [-4.48, 9.51, 18.07], [-6.72, 3.17, 20.31], [-4.48, 7.92, 20.31], [-2.24, 6.34, 20.31], [-4.49, 6.37, 22.57], [-6.72, 4.77, 22.54], [-4.49, 9.52, 22.56], [-6.67, 3.17, 24.72], [-4.47, 8.01, 24.82], [-2.24, 6.4, 24.7], [-3.73, 7.08, 27.71], [-6.58, 4.73, 26.97], [-4.53, 9.75, 26.93], [-11.2, 9.42, 6.96], [0.0, 1.5, 7.04], [-11.2, 6.24, 6.68], [-8.96, 12.66, 9.09], [2.24, 4.74, 9.11], [0.0, 3.18, 9.11], [2.24, 3.17, 11.34], [0.0, 1.58, 11.34], [-11.2, 6.34, 11.34], [0.0, 0.0, 13.59], [2.24, 4.75, 13.59], [0.0, 3.17, 13.59], [2.24, 3.17, 15.83], [0.0, 1.58, 15.83], [-11.2, 6.34, 15.83], [0.0, 0.0, 18.07], [2.24, 4.75, 18.07], [0.0, 3.17, 18.07], [2.24, 3.17, 20.31], [0.0, 1.58, 20.31], [-11.2, 6.34, 20.31], [-8.98, 12.65, 22.55], [2.24, 4.73, 22.56], [-0.01, 3.16, 22.53], [-11.23, 9.53, 24.77], [-0.06, 1.55, 24.69], [-11.3, 6.32, 24.87], [-0.63, 0.3, 27.88], [2.14, 4.69, 27.49], [0.21, 2.98, 26.89], [-2.24, 3.08, 6.96], [0.0, 7.84, 7.04], [2.24, 6.24, 6.68], [0.0, 6.32, 9.09], [-2.24, 4.74, 9.11], [-4.48, 3.18, 9.11], [-2.24, 3.17, 11.34], [0.0, 7.92, 11.34], [2.24, 6.34, 11.34], [0.0, 6.34, 13.59], [-2.24, 4.75, 13.59], [-4.48, 3.17, 13.59], [-2.24, 3.17, 15.83], [0.0, 7.92, 15.83], [2.24, 6.34, 15.83], [0.0, 6.34, 18.07], [-2.24, 4.75, 18.07], [-4.48, 3.17, 18.07], [-2.24, 3.17, 20.31], [0.0, 7.92, 20.31], [2.24, 6.34, 20.31], [0.02, 6.31, 22.54], [-2.25, 4.76, 22.51], [-4.48, 3.17, 22.51], [-2.26, 3.17, 24.7], [0.04, 7.86, 24.69], [2.23, 6.28, 24.96], [-0.02, 6.5, 27.34], [-2.23, 4.98, 26.83], [-4.46, 3.11, 26.86], [-5.66, 10.17, 45.18], [-7.28, 10.06, 45.18], [-6.59, 11.43, 44.66], [-6.35, 8.79, 44.64], [-9.52, 4.77, 43.88], [-8.05, 10.9, 43.86], [-7.94, 9.12, 43.89], [-8.73, 6.93, 44.16], [-5.02, 9.39, 43.84], [-9.17, 8.22, 43.79], [-8.28, 5.65, 43.79], [-6.42, 8.66, 42.93], [-11.03, 5.23, 42.94], [-10.09, 8.08, 42.54], [-7.37, 5.82, 42.53], [-7.38, 10.03, 42.44], [-5.59, 10.19, 42.42], [-6.55, 7.31, 41.96], [-10.9, 6.58, 41.96], [-9.57, 8.93, 41.08], [-8.02, 6.69, 41.08], [-7.88, 4.95, 41.08], [-4.23, 9.03, 41.02], [-9.53, 7.25, 41.07], [-4.73, 10.36, 41.07], [-8.23, 9.81, 41.08], [-10.9, 6.56, 40.18], [-6.55, 7.32, 40.17], [-5.6, 10.18, 39.72], [-7.37, 10.04, 39.71], [-7.37, 5.81, 39.65], [-10.09, 8.07, 39.64], [-11.03, 5.21, 39.18], [-6.42, 8.67, 39.17], [-9.57, 4.71, 38.28], [-8.01, 10.91, 38.28], [-7.88, 9.17, 38.28], [-8.67, 6.92, 38.27], [-5.04, 9.36, 38.28], [-9.21, 8.24, 38.28], [-8.22, 5.58, 38.28], [-6.42, 8.67, 37.38], [-11.03, 5.21, 37.38], [-10.09, 8.07, 36.92], [-7.37, 5.81, 36.91], [-7.37, 10.04, 36.85], [-5.6, 10.18, 36.84], [-6.55, 7.33, 36.38], [-10.9, 6.56, 36.37], [-9.57, 8.94, 35.48], [-8.01, 6.69, 35.48], [-7.88, 4.94, 35.48], [-4.19, 9.03, 35.48], [-9.53, 7.25, 35.48], [-4.72, 10.35, 35.48], [-8.22, 9.81, 35.48], [-10.9, 6.56, 34.59], [-6.55, 7.32, 34.58], [-5.6, 10.18, 34.12], [-7.37, 10.04, 34.11], [-7.37, 5.81, 34.05], [-10.09, 8.07, 34.04], [-11.03, 5.21, 33.58], [-6.42, 8.67, 33.58], [-9.58, 4.71, 32.69], [-8.01, 10.91, 32.68], [-7.87, 9.16, 32.69], [-8.69, 6.9, 32.72], [-5.05, 9.35, 32.69], [-9.2, 8.23, 32.69], [-8.23, 5.57, 32.71], [-6.41, 8.69, 31.81], [-11.0, 5.22, 31.76], [-10.11, 8.1, 31.36], [-7.39, 5.82, 31.36], [-7.36, 10.05, 31.26], [-5.58, 10.17, 31.24], [-6.57, 7.35, 30.82], [-10.86, 6.58, 30.74], [-9.6, 9.04, 29.96], [-8.07, 6.7, 29.94], [-7.9, 4.9, 29.96], [-4.37, 9.04, 29.19], [-9.55, 7.32, 29.91], [-4.6, 10.24, 30.02], [-8.32, 9.94, 30.03], [-10.94, 6.64, 28.86], [-6.63, 7.35, 29.11], [-7.34, 5.91, 28.58], [-10.13, 8.2, 28.51], [3.3, 5.94, 45.18], [1.68, 5.83, 45.18], [2.37, 7.21, 44.66], [2.61, 4.56, 44.64], [-0.56, 0.55, 43.88], [0.91, 6.68, 43.86], [1.03, 4.9, 43.89], [0.23, 2.71, 44.16], [-9.51, 11.5, 43.84], [-0.21, 3.99, 43.79], [0.69, 1.43, 43.79], [2.54, 4.44, 42.93], [-2.07, 1.0, 42.94], [-1.13, 3.85, 42.54], [-11.85, 7.93, 42.53], [1.58, 5.81, 42.44], [3.37, 5.96, 42.42], [-11.03, 9.42, 41.96], [-1.93, 2.36, 41.96], [-0.61, 4.7, 41.08], [0.95, 2.46, 41.08], [-12.36, 7.06, 41.08], [-8.71, 11.15, 41.02], [-0.56, 3.03, 41.07], [4.23, 6.13, 41.07], [0.74, 5.59, 41.08], [-1.93, 2.34, 40.18], [-11.03, 9.44, 40.17], [3.36, 5.95, 39.72], [1.59, 5.81, 39.71], [-11.86, 7.93, 39.65], [-1.12, 3.84, 39.64], [-2.07, 0.99, 39.18], [2.55, 4.45, 39.17], [-0.61, 0.49, 38.28], [0.96, 6.69, 38.28], [1.08, 4.94, 38.28], [0.29, 2.7, 38.27], [-9.53, 11.47, 38.28], [-0.24, 4.01, 38.28], [0.74, 1.36, 38.28], [2.55, 4.45, 37.38], [-2.06, 0.99, 37.38], [-1.12, 3.84, 36.92], [-11.86, 7.92, 36.91], [1.59, 5.81, 36.85], [3.36, 5.95, 36.84], [-11.03, 9.44, 36.38], [-1.93, 2.34, 36.37], [-0.61, 4.71, 35.48], [0.96, 2.46, 35.48], [-12.36, 7.06, 35.48], [-8.67, 11.15, 35.48], [-0.56, 3.02, 35.48], [4.24, 6.12, 35.48], [0.74, 5.58, 35.48], [-1.93, 2.34, 34.59], [-11.03, 9.44, 34.58], [3.36, 5.95, 34.12], [1.59, 5.81, 34.11], [-11.86, 7.93, 34.05], [-1.12, 3.84, 34.04], [-2.07, 0.99, 33.58], [2.55, 4.45, 33.58], [-0.61, 0.47, 32.68], [0.95, 6.68, 32.65], [1.09, 4.94, 32.66], [0.27, 2.67, 32.7], [-9.52, 11.46, 32.69], [-0.23, 4.0, 32.69], [0.74, 1.34, 32.69], [2.57, 4.46, 31.82], [-2.03, 0.96, 31.77], [-1.12, 3.87, 31.35], [-11.86, 7.91, 31.34], [1.63, 5.79, 31.17], [3.42, 5.91, 31.19], [-11.05, 9.47, 30.85], [-1.91, 2.32, 30.83], [-0.59, 4.73, 29.86], [0.93, 2.49, 29.99], [-12.37, 7.05, 29.9], [-8.29, 11.18, 29.22], [-0.58, 3.02, 29.98], [4.37, 5.99, 29.91], [0.81, 5.52, 29.75], [-1.9, 2.2, 29.06], [2.31, 3.21, 29.08], [-11.92, 8.1, 28.53], [-1.17, 3.7, 28.54], [-1.18, 8.05, 45.18], [-2.8, 7.95, 45.18], [-2.11, 9.32, 44.66], [-1.87, 6.68, 44.64], [-5.04, 2.66, 43.88], [-3.57, 8.79, 43.86], [-3.46, 7.01, 43.89], [-4.25, 4.82, 44.16], [-0.54, 7.28, 43.84], [-4.69, 6.1, 43.79], [-3.8, 3.54, 43.79], [-1.94, 6.55, 42.93], [-6.55, 3.11, 42.94], [-5.61, 5.96, 42.54], [-2.89, 3.71, 42.53], [-2.9, 7.92, 42.44], [-1.11, 8.07, 42.42], [-2.06, 5.2, 41.96], [-6.42, 4.47, 41.96], [-5.09, 6.81, 41.08], [-3.53, 4.57, 41.08], [-3.4, 2.84, 41.08], [0.26, 6.92, 41.02], [-5.04, 5.14, 41.07], [-0.25, 8.24, 41.07], [-3.74, 7.7, 41.08], [-6.42, 4.45, 40.18], [-2.06, 5.21, 40.17], [-1.12, 8.07, 39.72], [-2.89, 7.92, 39.71], [-2.89, 3.7, 39.65], [-5.6, 5.95, 39.64], [-6.55, 3.1, 39.18], [-1.93, 6.56, 39.17], [-5.09, 2.6, 38.28], [-3.53, 8.8, 38.28], [-3.4, 7.06, 38.28], [-4.19, 4.81, 38.27], [-0.56, 7.25, 38.28], [-4.72, 6.12, 38.28], [-3.74, 3.47, 38.28], [-1.93, 6.56, 37.38], [-6.55, 3.1, 37.38], [-5.6, 5.95, 36.92], [-2.89, 3.7, 36.91], [-2.89, 7.93, 36.85], [-1.12, 8.07, 36.84], [-2.07, 5.21, 36.38], [-6.42, 4.45, 36.37], [-5.09, 6.83, 35.48], [-3.53, 4.57, 35.48], [-3.4, 2.83, 35.48], [0.29, 6.92, 35.48], [-5.04, 5.13, 35.48], [-0.24, 8.24, 35.48], [-3.74, 7.69, 35.48], [-6.42, 4.45, 34.59], [-2.06, 5.21, 34.58], [-1.12, 8.07, 34.12], [-2.89, 7.92, 34.11], [-2.89, 3.7, 34.05], [-5.6, 5.95, 34.04], [-6.55, 3.1, 33.58], [-1.93, 6.56, 33.58], [-5.1, 2.59, 32.68], [-3.54, 8.8, 32.67], [-3.4, 7.06, 32.67], [-4.2, 4.8, 32.7], [-0.58, 7.24, 32.68], [-4.72, 6.12, 32.69], [-3.75, 3.46, 32.7], [-1.95, 6.59, 31.78], [-6.56, 3.09, 31.8], [-5.6, 5.96, 31.34], [-2.89, 3.69, 31.34], [-2.92, 7.96, 31.2], [-1.15, 8.07, 31.21], [-2.06, 5.23, 30.79], [-6.4, 4.44, 30.83], [-5.07, 6.93, 29.91], [-3.54, 4.53, 29.93], [-3.4, 2.74, 29.95], [0.35, 6.89, 29.74], [-5.05, 5.12, 29.96], [-0.18, 8.16, 29.99], [-3.77, 7.79, 29.83], [-6.37, 4.55, 29.1], [-2.12, 5.16, 29.01], [-2.89, 3.62, 28.55], [-5.64, 5.99, 28.55]], "largest_force_eV_per_A": 0.051}, "notes_on_the_results": {"warnings": ["Alone, the slab of B₄C has states deep in its gap, as a face that isn't fully reconstructed does. Its bare levels, the dipole and the work may therefore be far from a real surface's, and so may the line-up where the crystals hardly bond.", "The joined cell has next to no gap in r²SCAN, so the offsets depend on how the states there are filled.", "The joined cell has rearranged, moving an atom of Sc in ScPtSb by 1.2 Å, and another search could end elsewhere."]}, "run_times": ["structure search with the learned potential PET-MAD and D3 (390 atoms): 1,893 s on 16 vCPUs (AMD EPYC).", "r²SCAN+rVV10 potentials and edges of a bulk crystal in our DFT code, 2 runs (3 to 15 atoms): 5 s each on 16 vCPUs (AMD EPYC).", "HSE06 band edges of a bulk crystal in our DFT code, 2 runs (3 to 15 atoms): 6 to 10 s each on 16 vCPUs (AMD EPYC).", "r²SCAN+rVV10 relaxation of a slab in our DFT code, 7 runs (120 to 390 atoms): 287 to 4,147 s each on 16 vCPUs (AMD EPYC, Intel Xeon).", "r²SCAN+rVV10 single point of a slab in our DFT code, 2 runs (390 atoms): 351 to 360 s each on 60 vCPUs (AMD EPYC, Intel Xeon).", "r²SCAN+rVV10 single point of a slab in our DFT code, 3 runs (120 to 270 atoms): 81 to 166 s each on 16 vCPUs (AMD EPYC)."]}